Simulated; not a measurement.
{"series": "Wet etching by HO₂⁻, as an oxidant, with 3 further water molecules: MH₃–M′H₃", "what_changes": "the elements M and M′", "about": "These values are gathered from the members' own records, and the series may have further members that aren't given here. A pair of members is compared in the methods that have both. The methods disagree on it if two put it in opposite orders, each by more than any stated margin, and it's otherwise too close to tell if one is within that margin. Signs are counted likewise. A percentage is null where the mean size is within the margin. Agreement between methods doesn't show that they're right.", "quantities": [{"quantity": "the free-energy barrier at 25 °C, in kJ/mol, as the largest rise from the separate reactants, their complex or an intermediate", "methods_and_checks": ["Each cluster is a free molecule, whose name gives the bond that breaks after a dash, or as atoms 1 and 2 of its SMILES, and one step's rate isn't a film's etch rate. The functionals' values are def2-TZVPD single points by PySCF 2.15.1, in SMD water unless another continuum is named, on B3LYP-D4's structures, which a learned potential proposed, and with B3LYP-D4's vibrations. Any CCSD(T) is Psi4 1.11's DLPNO, with MP2's correction to the basis limit and ωB97M-V's solvation. The separate reactants are the cluster alone, and the etchant with its waters, each at 1 mol/L but for water, which is pure. Every method's barrier is along the path whose top is the lowest found by ωB97M-V, though it may start from a minimum beside that path, and every method's highest free energy is on that same path, which needn't be the lowest by the other methods. These calculations missed their check against measurements. ωB97M-V's barriers are 13 kJ/mol (17%) off on average for molecules in water, and order 49 of 53 clearly different pairs rightly, but its differences are about as far off as the measured ones are large. Against films' etch rates it's 27 kJ/mol (30%) off for Si, Ge and their compounds, and 44 (54%) too low for metals' oxides. It orders only 24 of 35 clear pairs of films rightly, and wrongly makes nitride faster than silica in dilute HF, and Ge slower than Si in H₂O₂.", "In our oxidations by peroxides, ωB97M-V is on average 14 kJ/mol (about 12% of the barrier) above CCSD(T) at 100 highest saddles whose O–O is over 1.7 Å, by up to 49, but on average level with it at 292 shorter ones. So a barrier with a long O–O is probably too high, and its choice between two mechanisms with unlike O–O lengths is unreliable.", "The products' complex is the lowest oxidised form that was found, which may lie further steps beyond the last saddle."], "members": [{"member": "SiH₃–SiH₃", "note": "Oxidation in several steps.", "ωB97M-V": 64.3, "PBE0-D3(BJ)": 57.9, "r²SCAN-D4": 43.7, "LC-ωPBE-D3(BJ)": 88.6, "CCSD(T)": 57.9, "ωB97M-V in C-PCM": 55.3}, {"member": "SiH₃–GeH₃", "note": "Oxidation in several steps.", "ωB97M-V": 61.8, "PBE0-D3(BJ)": 54.9, "r²SCAN-D4": 45.9, "LC-ωPBE-D3(BJ)": 87.7, "CCSD(T)": 52.6}, {"member": "GeH₃–SiH₃", "note": "Oxidation in several steps.", "ωB97M-V": 60.6, "PBE0-D3(BJ)": 53.6, "r²SCAN-D4": 42.9, "LC-ωPBE-D3(BJ)": 85.0, "CCSD(T)": 52.1, "ωB97M-V in C-PCM": 47.9}, {"member": "GeH₃–GeH₃", "note": "Oxidation in one step.", "ωB97M-V": 136.0, "PBE0-D3(BJ)": 123.7, "r²SCAN-D4": 92.9, "LC-ωPBE-D3(BJ)": 165.9, "ωB97M-V in C-PCM": 126.9}, {"member": "SiH₃–SnH₃", "note": "Oxidation in several steps.", "ωB97M-V": 44.1, "PBE0-D3(BJ)": 45.7, "r²SCAN-D4": 42.7, "LC-ωPBE-D3(BJ)": 80.1, "CCSD(T)": 49.2, "ωB97M-V in C-PCM": 40.3}, {"member": "GeH₃–SnH₃", "note": "Oxidation in one step.", "ωB97M-V": 120.9, "PBE0-D3(BJ)": 109.5, "r²SCAN-D4": 77.6, "LC-ωPBE-D3(BJ)": 149.4, "ωB97M-V in C-PCM": 109.5}]}, {"quantity": "the path's highest free energy above the separate reactants at 25 °C, in kJ/mol", "methods_and_checks": ["Each cluster is a free molecule, whose name gives the bond that breaks after a dash, or as atoms 1 and 2 of its SMILES, and one step's rate isn't a film's etch rate. The functionals' values are def2-TZVPD single points by PySCF 2.15.1, in SMD water unless another continuum is named, on B3LYP-D4's structures, which a learned potential proposed, and with B3LYP-D4's vibrations. Any CCSD(T) is Psi4 1.11's DLPNO, with MP2's correction to the basis limit and ωB97M-V's solvation. The separate reactants are the cluster alone, and the etchant with its waters, each at 1 mol/L but for water, which is pure. Every method's barrier is along the path whose top is the lowest found by ωB97M-V, though it may start from a minimum beside that path, and every method's highest free energy is on that same path, which needn't be the lowest by the other methods. These calculations missed their check against measurements. ωB97M-V's barriers are 13 kJ/mol (17%) off on average for molecules in water, and order 49 of 53 clearly different pairs rightly, but its differences are about as far off as the measured ones are large. Against films' etch rates it's 27 kJ/mol (30%) off for Si, Ge and their compounds, and 44 (54%) too low for metals' oxides. It orders only 24 of 35 clear pairs of films rightly, and wrongly makes nitride faster than silica in dilute HF, and Ge slower than Si in H₂O₂.", "In our oxidations by peroxides, ωB97M-V is on average 14 kJ/mol (about 12% of the barrier) above CCSD(T) at 100 highest saddles whose O–O is over 1.7 Å, by up to 49, but on average level with it at 292 shorter ones. So a barrier with a long O–O is probably too high, and its choice between two mechanisms with unlike O–O lengths is unreliable.", "The products' complex is the lowest oxidised form that was found, which may lie further steps beyond the last saddle."], "members": [{"member": "SiH₃–SiH₃", "ωB97M-V": 64.3, "PBE0-D3(BJ)": 57.9, "r²SCAN-D4": 43.7, "LC-ωPBE-D3(BJ)": 88.6, "CCSD(T)": 57.9, "ωB97M-V in C-PCM": 55.3}, {"member": "SiH₃–GeH₃", "ωB97M-V": 61.8, "PBE0-D3(BJ)": 54.9, "r²SCAN-D4": 45.9, "LC-ωPBE-D3(BJ)": 87.7, "CCSD(T)": 52.6}, {"member": "GeH₃–SiH₃", "ωB97M-V": 60.6, "PBE0-D3(BJ)": 53.6, "r²SCAN-D4": 42.9, "LC-ωPBE-D3(BJ)": 85.0, "CCSD(T)": 52.1, "ωB97M-V in C-PCM": 47.9}, {"member": "GeH₃–GeH₃", "ωB97M-V": 136.0, "PBE0-D3(BJ)": 123.7, "r²SCAN-D4": 92.9, "LC-ωPBE-D3(BJ)": 165.9, "ωB97M-V in C-PCM": 126.9}, {"member": "SiH₃–SnH₃", "ωB97M-V": 44.1, "PBE0-D3(BJ)": 45.7, "r²SCAN-D4": 42.7, "LC-ωPBE-D3(BJ)": 80.1, "CCSD(T)": 49.2, "ωB97M-V in C-PCM": 40.3}, {"member": "GeH₃–SnH₃", "ωB97M-V": 120.9, "PBE0-D3(BJ)": 109.5, "r²SCAN-D4": 77.6, "LC-ωPBE-D3(BJ)": 149.4, "ωB97M-V in C-PCM": 109.5}]}]}